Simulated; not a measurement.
{"formula": "LiAc4AuO8", "space_group": "Cmmm", "property": "effective masses", "method": {"name": "r²SCAN without spin–orbit coupling or phonons, as the bare bands' conductivity masses, averaged over each edge's carriers at 300 K", "program": "The DFT code and BoltzTraP2 26.3.1"}, "notes": ["A carrier's mass is the harmonic mean over directions.", "The distance to the next band is the least at one k-point, among the states within 0.1 eV of the edge.", "Spin–orbit coupling on its heavy atoms can change the masses markedly.", "Values are capped at 50 mₑ. A heavier mass is only rough, and the interpolation's noise can make it far too light.", "Coordinates of k are in the reciprocal axes of the conventional cell.", "The remaining notes are on the crystal's structure and ground state.", "In our tests on compounds of Rh, Ir, Pd, Pt or Au with oxygen or a halogen, the gap in r²SCAN was typically 30 to 50% narrower than HSE06's, which may itself be too wide."], "caution": "Some of these results are doubtful; see the notes after them.", "values": {"electron_mass_mₑ": 1.2, "electron_masses_by_direction_mₑ": {"along a": 0.8, "along c": 0.8, "along b": "over 50"}, "electron_density_of_states_mass_mₑ": 3.0, "effective_density_of_conduction_states_at_300_K_per_cm3": 1.3e+20, "conduction_bottom_at": "zone-boundary point k = (0.5, 0.5, 0.5)", "distance_to_the_next_conduction_band_eV": 2.98, "hole_mass_mₑ": 4.5, "hole_masses_by_direction_mₑ": {"along a": 3.5, "along c": 4.9, "along b": 5.7}, "hole_density_of_states_mass_mₑ": 9.9, "effective_density_of_valence_states_at_300_K_per_cm3": 7.8e+20, "valence_top_at": "near k = (0, 0, 0.43)", "distance_to_the_next_valence_band_eV": 0.0}, "structure": {"cell": {"a": 5.905, "b": 13.038, "c": 5.906}, "sites": [["Li", "2a", 0, 0, 0], ["Au", "2c", 0.5, 0, 0.5], ["Ac", "4i", 0, 0.3521, 0], ["Ac", "4j", 0, 0.1486, 0.5], ["O", "8m", 0.25, 0.25, 0.249], ["O", "8o", 0.2562, 0, 0.2566]], "relaxed_in": "r²SCAN", "starting_structure": "a guess, made by putting other elements into another crystal's structure, and relaxing or resizing it with learned potentials"}, "ground_state": {"method": "r²SCAN", "program": "dft", "energy_above_hull_meV_per_atom": 0, "magnetic_order": "none"}, "notes_on_the_results": {"notes": ["Electrons, whose edge lies at the zone-boundary point k = (0.5, 0.5, 0.5): 0.80 mₑ along a, 0.80 along c and 420 along b, with a harmonic mean of 1.20. Their density-of-states mass, with all bands and valleys, is 2.95 mₑ. At the edge's own wavevector, the next band lies 3.25 eV higher. Among the states within 0.1 eV of the edge, that vertical distance falls to about 2.98 eV."], "on_the_method": {"known_error": "We have no test on bands as narrow as its holes', whose masses depend strongly on the functional, and whose real carriers often hop as small polarons."}}, "run_times": {"this_property": ["r²SCAN single point with band energies, 2 runs (14 atoms, 48 k-points): 24 s (bands at 2 k-points) and 41 s (bands at 60 k-points) on 4 vCPUs (Intel Xeon).", "r²SCAN single point with band energies, 4 runs (14 atoms, 48 k-points): from 16 s (bands at 294 k-points) to 26 s (bands at 320 k-points) on 16 vCPUs (AMD EPYC), summing to 78 s.", "BoltzTraP2, band interpolation and Boltzmann transport (14 atoms, 6 bands, 567 irreducible k-points): 7 s on 4 vCPUs (AMD EPYC).", "Together these used 26 vCPU-minutes."]}}